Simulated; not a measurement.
{"subject": "Diffusion of Cl in place of Si, with one Si vacancy, along the (011) twin boundary of TiSi2 (C54)", "series": ["Vacancies, alone or with a guest, diffusing along the (011) twin boundary of TiSi2 (C54), in which the moving element changes", "Diffusion of Cl in place of Si, with one Si vacancy, along grain boundaries of TiSi2 (C54), in which the boundary changes"], "method": "Plane-wave PAW r²SCAN, at a cutoff of 360 eV, with no spin–orbit coupling, zero-point energy, tunnelling or entropy. The periodic cell has 192 sites and one defect, 11.2 Å from its images. Its size is fixed, as are the atoms at its second boundary, 12.0 Å away. The perfect crystal's cell has 96 sites, and meshes that are about as dense. A learned potential proposed the defect's forms and the hops between them, some of several atoms at once, within about 4.5 Å of the boundary. An optimiser of ours then relaxed on r²SCAN's forces the forms that might be lowest, and the forms and saddles of the lowest routes, aiming at 0.03 eV/Å, on 4 k-points and with a Gaussian smearing of 0.25 eV. Those runs had no spin. It passed by those of the host's hops that the potential, corrected by the case's DFT results, put about 0.3 eV or more under their route's top. Hops in which atoms pass from site to site in a ring round the cell, or that take an antisite about half its width from the rest of the defect, were left out. Each relaxed hop was traced from end to end, in steps that move no atom by more than about 1 Å, so a short one may have no points but its ends and its top. No frequencies were calculated. Each energy is a single point on 22 k-points, with a search for lower electronic states, extrapolated from a smearing of 0.15 eV. There the program solves a few k-points and interpolates to the rest, and the search's trials take a coarser mesh. The other methods are such single points on r²SCAN's deciding structures, on 22 k-points, scaled to their own volume of TiSi2: PBEsol (390 eV, lengths × 0.996) and RPBE (390 eV, lengths × 1.0114). Lengths, charges and moments are r²SCAN's. A route is a chain of hops that carries Cl on without end, at least partly along the named direction, and its migration barrier is its highest point over that defect's lowest form. A guest and its vacancy or extra atom travel together, within about half the cell's width, so routes on which they part are left out. Of the host's atoms only Si was sent from site to site, so forms and routes with antisites weren't sought, though any that turned up count. They could raise or lower the barrier. Each migration barrier counts from the lowest state in its own cell, so where the boundary binds the mover it can have a higher one than the crystal and still carry more.", "known_errors": "In random cases without a gap, a second search, twice as hard and on another potential, changed the easiest direction's value by 0.03 eV on average (2% of the mean value), and by over 0.1 eV in 4 of 32, and the other direction's by 0.02 eV on average (1% of the mean value), and by over 0.1 eV in 3 of 32. In tests, mostly of metals' grain boundaries, a new search in a cell of about twice the area changed the easiest direction's value by 0.15 eV on average (8% of the mean value), and by over 0.1 eV in 7 of 12, and the other direction's by 0.13 eV on average (6% of the mean value), and by over 0.1 eV in 3 of 11. One ordered boundary or interface at 0 K isn't a real one, which is more disordered and has many routes. ", "lab_check": "Too few measurements could be compared to pass or fail our migration barriers in conducting compounds. The mean error of r²SCAN was 1.56 eV for 3 loosely measured activation energies of guests in films of TiN (205% of their size, with all of ours too high). Such measurements disagree widely, and a film may have open gaps between its grains.", "clean_boundary": {"method": "r²SCAN", "crystal": "C54", "disorientation_deg": 88.03, "energy_J_m2": 0.273, "excess_volume_A": 0.12, "work_of_separation_J_m2": 3.71, "roomiest_hole_radius_A": 2.19, "roomiest_hole_radius_in_the_bulk_A": 1.74, "repeat_in_coincidence_cells": 1, "found_by": "A search of 1,394 trials on interatomic potentials, ranked by the learned PET-MAD, varied the grains' slide, the boundary's number of atoms and its repeat, at the crystal's composition. r²SCAN relaxed the lowest candidates, and this is the lowest of those that ended soundly, or the simplest that ties with it."}, "in_the_perfect_crystal": [{"defect": "Cl in place of Si, with one Si vacancy", "searched": {"PET-MAD": {"starts": 48, "forms": 19, "paths": 69}, "r²SCAN": {"forms": 6, "paths": 5, "further_tops_looked_at": 7}}, "forms": [{"form": "A", "Cl": {"neighbours_A": {"Ti": [2.47, 2.54, 2.6, 2.71, 2.78], "Si": [2.78, 2.87, 2.88, 2.99, 3.13]}, "next_atom_beyond_those_A": 3.19, "Voronoi_volume_A3": 16.4, "from_the_nearest_Si_site_A": 0.13, "Bader_charge_e": -0.83}, "emptiest_Si_site_before_it_was_emptied": {"neighbours_A": {"Si": [2.52, 2.52, 2.67, 2.79, 2.79, 3.19, 3.19, 3.19, 3.19], "Ti": [2.55, 2.55, 2.74, 2.74, 2.78]}, "next_atom_beyond_those_A": 4.18, "Voronoi_volume_A3": 13.9}, "nearest_atom_to_that_site_now_A": 2.4, "Cl_to_that_A": 2.4, "over_the_lowest_form_eV": {"r²SCAN": 0.0}}, {"form": "B", "Cl": {"neighbours_A": {"Ti": [2.35, 2.54, 2.58, 2.64], "Si": [2.73, 2.96, 2.98]}, "next_atom_beyond_those_A": 3.06, "Voronoi_volume_A3": 16.5, "from_the_nearest_Si_site_A": 0.39, "Bader_charge_e": -0.84}, "emptiest_Si_site_before_it_was_emptied": {"neighbours_A": {"Si": [2.52, 2.52, 2.67, 2.79, 2.79, 3.19, 3.19, 3.19, 3.19], "Ti": [2.55, 2.55, 2.74, 2.74, 2.78]}, "next_atom_beyond_those_A": 4.18, "Voronoi_volume_A3": 13.9}, "nearest_atom_to_that_site_now_A": 2.4, "Cl_to_that_A": 2.4, "over_the_lowest_form_eV": {"r²SCAN": 0.29}}, {"form": "C", "Cl": {"neighbours_A": {"Ti": [2.5, 2.5, 2.62, 2.62, 2.73], "Si": [2.8, 2.83, 2.83, 2.93, 2.93, 3.22, 3.22, 3.24, 3.24]}, "next_atom_beyond_those_A": 4.17, "Voronoi_volume_A3": 14.8, "from_the_nearest_Si_site_A": 0.02, "Bader_charge_e": -0.83}, "emptiest_Si_site_before_it_was_emptied": {"neighbours_A": {"Si": [2.52, 2.52, 2.67, 2.79, 2.79, 3.19, 3.19, 3.19, 3.19], "Ti": [2.55, 2.55, 2.74, 2.74, 2.78]}, "next_atom_beyond_those_A": 4.18, "Voronoi_volume_A3": 13.9}, "nearest_atom_to_that_site_now_A": 2.43, "Cl_to_that_A": 5.47, "over_the_lowest_form_eV": {"r²SCAN": 0.81}}, {"form": "D", "Cl": {"neighbours_A": {"Ti": [2.49, 2.51, 2.63, 2.68, 2.76], "Si": [2.78, 2.8, 2.83, 2.94, 2.94, 3.21, 3.23, 3.24, 3.24]}, "next_atom_beyond_those_A": 4.14, "Voronoi_volume_A3": 15.0, "from_the_nearest_Si_site_A": 0.04, "Bader_charge_e": -0.83}, "emptiest_Si_site_before_it_was_emptied": {"neighbours_A": {"Si": [2.52, 2.52, 2.67, 2.79, 2.79, 3.19, 3.19, 3.19, 3.19], "Ti": [2.55, 2.55, 2.74, 2.74, 2.78]}, "next_atom_beyond_those_A": 4.18, "Voronoi_volume_A3": 13.9}, "nearest_atom_to_that_site_now_A": 2.51, "Cl_to_that_A": 4.72, "over_the_lowest_form_eV": {"r²SCAN": 0.88}}], "main_hops": [{"hop": 1, "between_forms": ["B", "B"], "atoms_that_move_A": [["Cl", 2.01]], "Cl_at_the_top": {"neighbours_A": {"Ti": [2.25, 2.4, 2.4], "Si": [2.77, 2.77]}, "next_atom_beyond_those_A": 3.21, "Voronoi_volume_A3": 17.9, "Bader_charge_e": -0.82}, "top_over_its_two_ends_eV": {"r²SCAN": [0.45, 0.45]}, "top_over_the_lowest_form_eV": {"r²SCAN": 0.74}}, {"hop": 2, "between_forms": ["one that isn't listed", "D"], "atoms_that_move_A": [["Si", 2.5]], "Si_at_the_top": {"neighbours_A": {"Si": [2.31, 2.44], "Ti": [2.5, 2.51, 2.58, 2.66]}, "next_atom_beyond_those_A": 3.16, "Voronoi_volume_A3": 16.5, "Bader_charge_e": -0.75}, "top_over_the_lowest_form_eV": {"r²SCAN": 1.05}}, {"hop": 3, "between_forms": ["C", "D"], "atoms_that_move_A": [["Si", 2.56]], "Si_at_the_top": {"neighbours_A": {"Si": [2.29, 2.46], "Ti": [2.5, 2.51, 2.61, 2.69]}, "next_atom_beyond_those_A": 3.27, "Voronoi_volume_A3": 16.6, "Bader_charge_e": -0.69}, "top_over_its_two_ends_eV": {"r²SCAN": [0.34, 0.28]}, "top_over_the_lowest_form_eV": {"r²SCAN": 1.16}}], "lowest_route_in_any_direction": {"hops_in_a_repeat": 18, "repeat_A": 4.78, "highest_hop": 3, "migration_barrier_eV": {"r²SCAN": 1.16, "PBEsol": 1.19, "RPBE": 1.13}}}], "at_the_boundary": [{"defect": "Cl in place of Si, with one Si vacancy", "searched": {"PET-MAD": {"starts": 102, "forms": 81, "paths": 356}, "r²SCAN": {"forms": 23, "paths": 20, "further_tops_looked_at": 20}}, "forms": [{"form": "A", "Cl": {"height_A": 0.47, "neighbours_A": {"Ti": [2.46, 2.53, 2.6]}, "next_atom_beyond_those_A": 2.87, "Voronoi_volume_A3": 18.9, "from_the_nearest_Si_site_A": 0.69, "Bader_charge_e": -0.78}, "emptiest_Si_site_before_it_was_emptied": {"height_A": 1.15, "neighbours_A": {"Si": [2.31, 2.47, 2.7, 2.71], "Ti": [2.48, 2.59, 2.66, 2.79, 2.84]}, "next_atom_beyond_those_A": 3.07, "Voronoi_volume_A3": 14.1}, "nearest_atom_to_that_site_now_A": 1.62, "Cl_to_that_A": 1.62, "over_the_lowest_form_eV": {"r²SCAN": 0.0}}, {"form": "B", "Cl": {"height_A": 1.5, "neighbours_A": {"Ti": [2.43, 2.48, 2.51, 2.73], "Si": [2.89]}, "next_atom_beyond_those_A": 3.22, "Voronoi_volume_A3": 18.4, "from_the_nearest_Si_site_A": 0.89, "Bader_charge_e": -0.83}, "emptiest_Si_site_before_it_was_emptied": {"height_A": 1.15, "neighbours_A": {"Si": [2.31, 2.47, 2.7, 2.71], "Ti": [2.48, 2.59, 2.66, 2.79, 2.84]}, "next_atom_beyond_those_A": 3.07, "Voronoi_volume_A3": 14.1}, "nearest_atom_to_that_site_now_A": 1.9, "Cl_to_that_A": 1.9, "host_atoms_well_off_their_sites": 1, "over_the_lowest_form_eV": {"r²SCAN": 0.67}}, {"form": "C", "Cl": {"height_A": 1.73, "neighbours_A": {"Ti": [2.36, 2.56, 2.62, 2.77, 3.14], "Si": [2.88, 3.02, 3.03, 3.1, 3.15, 3.17]}, "next_atom_beyond_those_A": 3.58, "Voronoi_volume_A3": 17.5, "from_the_nearest_Si_site_A": 0.39, "Bader_charge_e": -0.82}, "emptiest_Si_site_before_it_was_emptied": {"height_A": 1.15, "neighbours_A": {"Si": [2.31, 2.47, 2.7, 2.71], "Ti": [2.48, 2.59, 2.66, 2.79, 2.84]}, "next_atom_beyond_those_A": 3.07, "Voronoi_volume_A3": 14.1}, "nearest_atom_to_that_site_now_A": 2.2, "Cl_to_that_A": 2.38, "over_the_lowest_form_eV": {"r²SCAN": 0.91}}, {"form": "D", "Cl": {"height_A": 0.99, "neighbours_A": {"Ti": [2.5, 2.62, 2.63, 2.75, 2.84], "Si": [2.54, 2.94, 2.95, 3.11]}, "next_atom_beyond_those_A": 3.27, "Voronoi_volume_A3": 17.4, "from_the_nearest_Si_site_A": 0.23, "Bader_charge_e": -0.83}, "emptiest_Si_site_before_it_was_emptied": {"height_A": 1.99, "neighbours_A": {"Si": [2.47, 2.57, 2.7, 2.71, 2.72, 3.2, 3.2, 3.25], "Ti": [2.57, 2.58, 2.75, 2.76, 2.77]}, "next_atom_beyond_those_A": 3.91, "Voronoi_volume_A3": 14.1}, "nearest_atom_to_that_site_now_A": 1.52, "Cl_to_that_A": 2.42, "host_atoms_well_off_their_sites": 1, "over_the_lowest_form_eV": {"r²SCAN": 1.47}}, {"form": "E", "Cl": {"height_A": 1.0, "neighbours_A": {"Ti": [2.47, 2.61, 2.65, 2.71, 2.84], "Si": [2.54, 2.79, 2.95]}, "next_atom_beyond_those_A": 3.21, "Voronoi_volume_A3": 16.8, "from_the_nearest_Si_site_A": 0.21, "Bader_charge_e": -0.85}, "emptiest_Si_site_before_it_was_emptied": {"height_A": 1.99, "neighbours_A": {"Si": [2.47, 2.57, 2.7, 2.71, 2.72, 3.2, 3.2, 3.25], "Ti": [2.57, 2.58, 2.75, 2.76, 2.77]}, "next_atom_beyond_those_A": 3.91, "Voronoi_volume_A3": 14.1}, "nearest_atom_to_that_site_now_A": 1.61, "Cl_to_that_A": 2.63, "host_atoms_well_off_their_sites": 1, "over_the_lowest_form_eV": {"r²SCAN": 1.78}}, {"form": "F", "Cl": {"height_A": 0.96, "neighbours_A": {"Ti": [2.5, 2.55, 2.56, 2.57], "Si": [2.56, 2.71]}, "next_atom_beyond_those_A": 3.03, "Voronoi_volume_A3": 16.4, "from_the_nearest_Si_site_A": 0.42, "Bader_charge_e": -0.86}, "emptiest_Si_site_before_it_was_emptied": {"height_A": 1.15, "neighbours_A": {"Si": [2.31, 2.47, 2.7, 2.71], "Ti": [2.48, 2.59, 2.66, 2.79, 2.84]}, "next_atom_beyond_those_A": 3.07, "Voronoi_volume_A3": 14.1}, "nearest_atom_to_that_site_now_A": 2.2, "Cl_to_that_A": 2.89, "over_the_lowest_form_eV": {"r²SCAN": 1.82}}, {"form": "G", "Cl": {"height_A": 0.71, "neighbours_A": {"Ti": [2.51, 2.54, 2.63, 2.75, 3.08], "Si": [2.87, 2.92, 2.92, 3.1]}, "next_atom_beyond_those_A": 3.17, "Voronoi_volume_A3": 17.6, "from_the_nearest_Si_site_A": 0.49, "Bader_charge_e": -0.79}, "emptiest_Si_site_before_it_was_emptied": {"height_A": 1.99, "neighbours_A": {"Si": [2.47, 2.57, 2.7, 2.71, 2.72, 3.2, 3.2, 3.25], "Ti": [2.57, 2.58, 2.75, 2.76, 2.77]}, "next_atom_beyond_those_A": 3.91, "Voronoi_volume_A3": 14.1}, "nearest_atom_to_that_site_now_A": 1.49, "Cl_to_that_A": 4.77, "host_atoms_well_off_their_sites": 3, "over_the_lowest_form_eV": {"r²SCAN": 1.94}}, {"form": "H", "Cl": {"height_A": 0.86, "neighbours_A": {"Si": [2.52, 2.87, 2.9, 3.01], "Ti": [2.54, 2.57, 2.57, 2.76, 2.88]}, "next_atom_beyond_those_A": 3.22, "Voronoi_volume_A3": 16.2, "from_the_nearest_Si_site_A": 0.32, "Bader_charge_e": -0.83}, "emptiest_Si_site_before_it_was_emptied": {"height_A": 1.15, "neighbours_A": {"Si": [2.31, 2.47, 2.7, 2.71], "Ti": [2.48, 2.59, 2.66, 2.79, 2.84]}, "next_atom_beyond_those_A": 3.07, "Voronoi_volume_A3": 14.1}, "nearest_atom_to_that_site_now_A": 2.11, "Cl_to_that_A": 5.11, "over_the_lowest_form_eV": {"r²SCAN": 1.99}}, {"form": "I", "Cl": {"height_A": 0.86, "neighbours_A": {"Si": [2.44, 2.8, 2.88, 3.02], "Ti": [2.51, 2.55, 2.59, 2.76, 2.93]}, "next_atom_beyond_those_A": 3.23, "Voronoi_volume_A3": 16.0, "from_the_nearest_Si_site_A": 0.33, "Bader_charge_e": -0.86}, "emptiest_Si_site_before_it_was_emptied": {"height_A": 1.15, "neighbours_A": {"Si": [2.31, 2.47, 2.7, 2.71], "Ti": [2.48, 2.59, 2.66, 2.79, 2.84]}, "next_atom_beyond_those_A": 3.07, "Voronoi_volume_A3": 14.1}, "nearest_atom_to_that_site_now_A": 2.13, "Cl_to_that_A": 3.67, "over_the_lowest_form_eV": {"r²SCAN": 2.09}}], "main_hops": [{"hop": 1, "between_forms": ["one that isn't listed", "one that isn't listed"], "atoms_that_move_A": [["Si", 2.35], ["Si", 1.36]], "Si_at_the_top": {"height_A": 1.77, "neighbours_A": {"Si": [2.34, 2.36], "Ti": [2.51, 2.54, 2.57]}, "next_atom_beyond_those_A": 2.93, "Voronoi_volume_A3": 16.2, "Bader_charge_e": -0.66}, "top_over_the_lowest_form_eV": {"r²SCAN": 2.14}}, {"hop": 2, "between_forms": ["E", "C"], "atoms_that_move_A": [["Cl", 2.3], ["Si", 1.43]], "Cl_at_the_top": {"height_A": 1.46, "neighbours_A": {"Ti": [2.32, 2.37, 2.5, 2.85], "Si": [2.77, 2.79, 2.83]}, "next_atom_beyond_those_A": 3.27, "Voronoi_volume_A3": 17.0, "Bader_charge_e": -0.83}, "top_over_its_two_ends_eV": {"r²SCAN": [0.38, 1.25]}, "top_over_the_lowest_form_eV": {"r²SCAN": 2.16}}, {"hop": 3, "between_forms": ["D", "H"], "atoms_that_move_A": [["Si", 1.95], ["Si", 1.28]], "Si_at_the_top": {"height_A": 0.29, "neighbours_A": {"Ti": [2.51, 2.54, 2.8, 2.99], "Si": [2.56, 2.76, 2.92, 3.0, 3.12]}, "next_atom_beyond_those_A": 3.21, "Voronoi_volume_A3": 18.0, "Bader_charge_e": -0.49}, "top_over_its_two_ends_eV": {"r²SCAN": [0.74, 0.23]}, "top_over_the_lowest_form_eV": {"r²SCAN": 2.22}}, {"hop": 4, "between_forms": ["B", "F"], "atoms_that_move_A": [["Si", 3.36], ["Cl", 1.6]], "Cl_at_the_top": {"height_A": 1.07, "neighbours_A": {"Ti": [2.46, 2.51, 2.53, 2.58], "Si": [2.6, 2.66]}, "next_atom_beyond_those_A": 3.16, "Voronoi_volume_A3": 16.3, "Bader_charge_e": -0.86}, "top_over_its_two_ends_eV": {"r²SCAN": [1.73, 0.58]}, "top_over_the_lowest_form_eV": {"r²SCAN": 2.4}}, {"hop": 5, "between_forms": ["G", "I"], "atoms_that_move_A": [["Si", 2.49], ["Si", 1.39], ["Si", 1.03], ["Si", 0.92]], "Si_at_the_top": {"height_A": 1.9, "neighbours_A": {"Si": [2.36, 2.54, 2.62], "Ti": [2.52, 2.57, 2.58, 2.62]}, "next_atom_beyond_those_A": 3.02, "Voronoi_volume_A3": 15.4, "Bader_charge_e": -0.69}, "top_over_its_two_ends_eV": {"r²SCAN": [0.6, 0.44]}, "top_over_the_lowest_form_eV": {"r²SCAN": 2.54}}], "lowest_route_along_[100]": {"highest_hop": 5, "migration_barrier_eV": {"r²SCAN": 2.54, "PBEsol": 2.44, "RPBE": 2.32}}, "lowest_route_along_[01-1]": {"hops_in_a_repeat": 26, "repeat_A": {"[100]": 0.0, "[01-1]": 5.92}, "highest_hop": 3, "migration_barrier_eV": {"r²SCAN": 2.22, "PBEsol": 2.02, "RPBE": 2.01}}}], "result": {"in the perfect crystal": {"migration_barrier_eV": {"r²SCAN": 1.16, "PBEsol": 1.19, "RPBE": 1.13}}, "along [100]": {"migration_barrier_eV": {"r²SCAN": 2.54, "PBEsol": 2.44, "RPBE": 2.32}}, "along [01-1]": {"migration_barrier_eV": {"r²SCAN": 2.22, "PBEsol": 2.02, "RPBE": 2.01}}, "segregation_energy_eV_negative_if_bound": {"r²SCAN": -1.1, "PBEsol": -1.01, "RPBE": -1.07}, "easiest_top_over_the_lowest_state_in_the_perfect_crystal_eV": {"r²SCAN": 1.12, "PBEsol": 1.01, "RPBE": 0.94}, "easiest_direction_less_the_perfect_crystal_eV": {"r²SCAN": 1.06, "PBEsol": 0.83, "RPBE": 0.88}, "agreement": "The methods agree on the sign. In r²SCAN, PBEsol and RPBE the migration barrier is higher along the boundary. They span 0.23 eV, or 22% of the largest.", "with_the_segregation_energy_counted": {"about": "That difference plus the segregation energy is the change in the activation energy of the flux that this defect carries, while it's dilute and in equilibrium with the perfect crystal. A strongly bound one soon fills its sites, and then gains less. Another defect may carry more.", "easiest_direction_less_the_perfect_crystal_eV": {"r²SCAN": -0.04, "PBEsol": -0.18, "RPBE": -0.19}, "agreement": "In PBEsol and RPBE that flux has a lower activation energy along the boundary. In r²SCAN the difference is within 0.05 eV of zero. They span 0.15 eV, or 79% of the largest."}, "log10_rates": {"about": "The common logarithm of (kT/h) exp(−E/kT), per second, with that migration barrier as E. The prefactor is assumed, and entropies and correlation are left out, so it may be off by a few powers of ten. It's for a defect that is already there.", "at_100_C": {"easiest direction": {"r²SCAN": -17.1, "PBEsol": -14.4, "RPBE": -14.3, "spread": 2.8}, "perfect crystal": {"r²SCAN": -2.8, "PBEsol": -3.2, "RPBE": -2.4, "spread": 0.8}}, "at_400_C": {"easiest direction": {"r²SCAN": -3.5, "PBEsol": -2.0, "RPBE": -1.9, "spread": 1.6}, "perfect crystal": {"r²SCAN": 4.5, "PBEsol": 4.2, "RPBE": 4.7, "spread": 0.5}}}}, "structures": {"of": "Cl in place of Si, with one Si vacancy, at the boundary, relaxed in r²SCAN", "cell_A": [[9.5577, 5.9227, 0.0], [-9.5577, 5.9227, 0.0], [0.0, 0.0, 23.9105]], "boundary_at_z_A": 11.96, "symbols": "Ti Ti Ti Ti Ti Ti Ti Ti Si Si Si Si Si Si Si Si Si Si Si Si Si Si Si Si Si Si Si Si Si Si Si Si Si Si Si Si Si Si Si Si Ti Ti Ti Ti Ti Ti Ti Ti Ti Ti Ti Ti Ti Ti Ti Ti Ti Ti Ti Ti Ti Ti Ti Ti Ti Ti Ti Ti Ti Ti Ti Ti Ti Ti Ti Ti Ti Ti Ti Ti Ti Ti Ti Ti Ti Ti Ti Ti Ti Ti Ti Ti Ti Ti Ti Ti Si Si Si Si Si Si Si Si Si Si Si Si Si Si Si Si Si Si Si Si Si Si Si Si Si Si Si Si Si Si Si Si Si Si Si Si Si Si Si Si Si Si Si Si Si Si Si Si Si Si Si Si Si Si Si Si Si Si Si Si Si Si Si Si Si Si Si Si Si Si Si Si Si Si Si Si Si Si Si Si Si Si Si Si Si Si Si Si Si Si Si Si Si Si Cl", "lowest_form_A": [[-4.14, 10.6, 0.0], [-0.64, 7.63, 0.0], [0.64, 4.67, 0.0], [4.14, 1.71, 0.0], [0.64, 10.6, 0.0], [4.14, 7.63, 0.0], [5.42, 10.6, 0.0], [8.92, 7.63, 0.0], [-1.78, 11.53, 1.15], [-3.0, 8.57, 1.15], [-0.6, 9.53, 1.99], [-4.18, 6.57, 1.99], [-0.6, 9.53, 21.92], [-4.18, 6.57, 21.92], [-3.0, 8.57, 22.76], [-1.78, 11.53, 22.76], [3.0, 5.61, 1.15], [1.78, 2.65, 1.15], [4.18, 3.61, 1.99], [0.6, 0.65, 1.99], [4.18, 3.61, 21.92], [0.6, 0.65, 21.92], [1.78, 2.65, 22.76], [3.0, 5.61, 22.76], [3.0, 11.53, 1.15], [1.78, 8.57, 1.15], [4.18, 9.53, 1.99], [0.6, 6.57, 1.99], [4.18, 9.53, 21.92], [0.6, 6.57, 21.92], [1.78, 8.57, 22.76], [3.0, 11.53, 22.76], [7.78, 11.53, 1.15], [6.56, 8.57, 1.15], [8.95, 9.53, 1.99], [5.38, 6.57, 1.99], [8.95, 9.53, 21.92], [5.38, 6.57, 21.92], [6.56, 8.57, 22.76], [7.78, 11.53, 22.76], [-1.78, 7.5, 3.03], [-3.0, 10.46, 3.03], [-0.6, 7.4, 5.99], [-4.17, 10.35, 5.98], [-2.95, 10.24, 9.04], [-1.78, 7.29, 8.93], [-0.65, 7.13, 11.92], [-4.15, 10.13, 11.95], [-2.99, 10.27, 14.96], [-1.79, 7.27, 15.01], [-4.18, 10.36, 17.93], [-0.6, 7.4, 17.93], [-1.78, 7.5, 20.88], [-3.0, 10.46, 20.88], [3.0, 1.57, 3.03], [1.78, 4.54, 3.03], [4.19, 1.47, 5.98], [0.6, 4.43, 5.98], [1.79, 4.33, 8.92], [3.02, 1.39, 8.92], [4.13, 1.23, 11.97], [0.62, 4.2, 11.95], [1.78, 4.34, 14.99], [3.01, 1.4, 14.97], [0.6, 4.44, 17.93], [4.18, 1.47, 17.93], [3.0, 1.57, 20.88], [1.78, 4.54, 20.88], [3.0, 7.5, 3.03], [1.78, 10.45, 3.03], [4.19, 7.39, 5.98], [0.59, 10.36, 6.0], [1.78, 10.27, 8.93], [2.99, 7.3, 8.94], [4.14, 7.17, 11.96], [0.58, 10.14, 11.93], [1.77, 10.26, 14.99], [2.98, 7.32, 14.97], [0.58, 10.36, 17.91], [4.18, 7.4, 17.93], [3.0, 7.5, 20.88], [1.78, 10.46, 20.88], [7.78, 7.49, 3.03], [6.56, 10.46, 3.03], [8.96, 7.4, 5.97], [5.37, 10.36, 5.98], [6.56, 10.25, 8.92], [7.77, 7.32, 8.92], [8.91, 7.15, 11.96], [5.4, 10.12, 11.96], [6.56, 10.27, 14.99], [7.77, 7.34, 15.0], [5.37, 10.36, 17.94], [8.96, 7.4, 17.94], [7.78, 7.5, 20.88], [6.56, 10.46, 20.88], [-4.19, 8.43, 3.98], [-0.59, 11.38, 3.98], [-1.79, 9.44, 5.03], [-2.99, 6.48, 5.03], [-1.8, 11.28, 6.96], [-2.98, 8.32, 6.94], [-4.18, 6.36, 7.97], [-0.61, 9.35, 8.04], [-4.22, 8.19, 9.93], [-0.48, 11.32, 9.86], [-3.0, 6.19, 10.79], [-2.98, 6.22, 13.1], [-4.11, 8.24, 13.91], [-0.6, 11.2, 14.0], [-0.63, 9.36, 15.86], [-4.19, 6.38, 15.93], [-2.99, 8.32, 16.98], [-1.8, 11.3, 16.98], [-2.99, 6.48, 18.89], [-1.79, 9.44, 18.88], [-0.59, 11.39, 19.93], [-4.19, 8.43, 19.93], [0.59, 2.5, 3.98], [4.19, 5.47, 3.98], [3.0, 3.52, 5.01], [1.78, 0.55, 5.02], [2.99, 5.36, 6.93], [1.81, 2.41, 6.92], [0.62, 0.46, 7.94], [4.2, 3.42, 7.98], [0.6, 2.3, 9.97], [4.18, 5.26, 9.97], [2.99, 3.27, 10.81], [1.82, 0.31, 10.82], [1.76, 0.3, 13.12], [3.01, 3.28, 13.11], [0.6, 2.31, 13.95], [4.17, 5.28, 13.94], [4.21, 3.42, 15.92], [0.57, 0.45, 15.92], [1.79, 2.4, 16.97], [2.99, 5.36, 16.98], [1.78, 0.56, 18.88], [2.99, 3.52, 18.88], [4.19, 5.47, 19.93], [0.59, 2.51, 19.93], [0.59, 8.43, 3.98], [4.19, 11.39, 3.98], [2.99, 9.44, 5.03], [1.79, 6.48, 5.03], [2.99, 11.28, 6.93], [1.79, 8.31, 6.93], [0.59, 6.36, 7.97], [4.18, 9.33, 7.97], [0.64, 8.18, 9.94], [4.18, 11.18, 9.96], [2.99, 9.2, 10.81], [1.8, 6.19, 10.81], [1.75, 6.23, 13.12], [2.98, 9.2, 13.11], [0.51, 8.24, 13.92], [4.17, 11.19, 13.95], [4.18, 9.34, 15.94], [0.58, 6.37, 15.93], [1.78, 8.32, 16.97], [2.99, 11.28, 16.98], [1.78, 6.49, 18.88], [2.98, 9.44, 18.88], [4.19, 11.39, 19.93], [0.58, 8.43, 19.92], [5.37, 8.42, 3.98], [8.97, 11.39, 3.98], [7.77, 9.44, 5.02], [6.57, 6.48, 5.03], [7.77, 11.27, 6.92], [6.56, 8.31, 6.93], [5.38, 6.34, 7.99], [8.98, 9.32, 7.97], [5.36, 8.24, 9.96], [8.96, 11.18, 9.95], [7.77, 9.18, 10.8], [6.52, 6.3, 10.82], [6.58, 6.21, 13.12], [7.78, 9.19, 13.11], [5.38, 8.23, 13.95], [8.95, 11.19, 13.94], [8.97, 9.34, 15.94], [5.37, 6.36, 15.93], [6.56, 8.33, 16.98], [7.76, 11.27, 16.99], [6.56, 6.48, 18.89], [7.77, 9.44, 18.89], [8.97, 11.39, 19.93], [5.36, 8.43, 19.93], [-1.83, 9.25, 11.49]], "top_of_the_easiest_route_A": [[-4.14, 10.6, 0.0], [-0.64, 7.63, 0.0], [0.64, 4.67, 0.0], [4.14, 1.71, 0.0], [0.64, 10.6, 0.0], [4.14, 7.63, 0.0], [5.42, 10.6, 0.0], [8.92, 7.63, 0.0], [-1.78, 11.53, 1.15], [-3.0, 8.57, 1.15], [-0.6, 9.53, 1.99], [-4.18, 6.57, 1.99], [-0.6, 9.53, 21.92], [-4.18, 6.57, 21.92], [-3.0, 8.57, 22.76], [-1.78, 11.53, 22.76], [3.0, 5.61, 1.15], [1.78, 2.65, 1.15], [4.18, 3.61, 1.99], [0.6, 0.65, 1.99], [4.18, 3.61, 21.92], [0.6, 0.65, 21.92], [1.78, 2.65, 22.76], [3.0, 5.61, 22.76], [3.0, 11.53, 1.15], [1.78, 8.57, 1.15], [4.18, 9.53, 1.99], [0.6, 6.57, 1.99], [4.18, 9.53, 21.92], [0.6, 6.57, 21.92], [1.78, 8.57, 22.76], [3.0, 11.53, 22.76], [7.78, 11.53, 1.15], [6.56, 8.57, 1.15], [8.95, 9.53, 1.99], [5.38, 6.57, 1.99], [8.95, 9.53, 21.92], [5.38, 6.57, 21.92], [6.56, 8.57, 22.76], [7.78, 11.53, 22.76], [-1.78, 7.5, 3.03], [-3.0, 10.46, 3.03], [-0.6, 7.4, 5.98], [-4.18, 10.36, 5.99], [-2.99, 10.24, 8.98], [-1.79, 7.34, 8.95], [-0.65, 7.21, 11.95], [-4.16, 10.12, 11.92], [-3.01, 10.28, 15.0], [-1.79, 7.25, 15.03], [-4.19, 10.37, 17.92], [-0.6, 7.4, 17.93], [-1.78, 7.5, 20.88], [-3.0, 10.46, 20.88], [3.0, 1.58, 3.03], [1.78, 4.54, 3.02], [4.18, 1.48, 5.97], [0.59, 4.44, 5.98], [1.76, 4.34, 8.92], [2.96, 1.38, 8.99], [4.21, 1.28, 11.97], [0.62, 4.18, 11.94], [1.77, 4.34, 14.98], [2.97, 1.39, 14.92], [0.59, 4.44, 17.93], [4.17, 1.47, 17.94], [3.0, 1.58, 20.88], [1.78, 4.53, 20.89], [3.0, 7.5, 3.03], [1.78, 10.46, 3.03], [4.18, 7.4, 5.98], [0.6, 10.36, 5.98], [1.79, 10.24, 8.9], [2.98, 7.31, 8.93], [4.14, 7.17, 11.95], [0.6, 10.1, 11.94], [1.77, 10.22, 15.02], [3.0, 7.3, 14.99], [0.6, 10.37, 17.91], [4.18, 7.4, 17.94], [3.0, 7.5, 20.88], [1.78, 10.46, 20.88], [7.78, 7.5, 3.03], [6.56, 10.46, 3.03], [8.96, 7.4, 5.97], [5.37, 10.36, 5.98], [6.54, 10.27, 8.92], [7.78, 7.31, 8.93], [8.84, 7.22, 11.97], [5.41, 10.13, 11.96], [6.54, 10.28, 14.98], [7.76, 7.32, 14.99], [5.37, 10.36, 17.94], [8.97, 7.4, 17.92], [7.78, 7.49, 20.88], [6.56, 10.46, 20.88], [-4.19, 8.43, 3.98], [-0.59, 11.38, 3.98], [-1.8, 9.45, 5.03], [-2.99, 6.48, 5.02], [-1.79, 11.29, 6.97], [-3.0, 8.31, 6.93], [-4.22, 6.36, 7.98], [-0.59, 9.34, 7.96], [-4.27, 8.18, 9.88], [-0.15, 11.57, 9.98], [-3.01, 6.19, 10.8], [-3.0, 6.23, 13.1], [-1.38, 9.22, 13.53], [-4.13, 8.26, 13.94], [-0.43, 11.38, 13.9], [-0.62, 9.32, 15.98], [-4.23, 6.37, 15.92], [-3.02, 8.31, 16.99], [-1.79, 11.29, 16.97], [-3.0, 6.48, 18.89], [-1.79, 9.45, 18.88], [-0.58, 11.39, 19.93], [-4.19, 8.43, 19.93], [0.59, 2.51, 3.98], [4.19, 5.47, 3.98], [2.99, 3.52, 5.01], [1.79, 0.56, 5.02], [2.98, 5.36, 6.94], [1.8, 2.42, 6.94], [0.66, 0.45, 7.88], [4.16, 3.4, 7.96], [0.59, 2.29, 9.95], [4.17, 5.28, 9.96], [2.99, 3.29, 10.8], [1.76, 0.79, 11.66], [2.99, 3.27, 13.1], [0.58, 2.29, 13.98], [4.19, 5.26, 13.95], [4.18, 3.39, 15.92], [0.64, 0.47, 15.89], [1.8, 2.41, 16.97], [2.99, 5.35, 16.98], [1.79, 0.56, 18.88], [2.99, 3.52, 18.89], [4.19, 5.47, 19.93], [0.59, 2.5, 19.93], [0.59, 8.43, 3.98], [4.19, 11.39, 3.98], [2.99, 9.44, 5.02], [1.78, 6.48, 5.02], [3.0, 11.29, 6.93], [1.78, 8.31, 6.91], [0.58, 6.38, 7.97], [4.18, 9.33, 7.97], [0.67, 8.19, 9.93], [4.12, 11.2, 10.01], [2.99, 9.21, 10.81], [1.79, 6.2, 10.8], [1.83, 6.17, 13.09], [2.99, 9.21, 13.11], [0.73, 8.12, 13.96], [4.1, 11.21, 13.91], [4.18, 9.33, 15.93], [0.59, 6.36, 15.95], [1.8, 8.3, 17.01], [2.98, 11.29, 16.97], [1.79, 6.47, 18.89], [2.99, 9.44, 18.89], [4.19, 11.39, 19.93], [0.59, 8.43, 19.93], [5.37, 8.42, 3.98], [8.97, 11.39, 3.98], [7.77, 9.45, 5.02], [6.57, 6.47, 5.03], [7.76, 11.29, 6.93], [6.56, 8.32, 6.93], [5.36, 6.36, 7.98], [8.95, 9.33, 7.97], [5.35, 8.26, 9.95], [8.94, 11.2, 9.95], [7.76, 9.22, 10.79], [6.5, 6.3, 10.81], [6.54, 6.22, 13.11], [7.77, 9.22, 13.12], [5.37, 8.23, 13.96], [8.96, 11.2, 13.94], [8.97, 9.33, 15.92], [5.36, 6.38, 15.94], [6.56, 8.33, 16.99], [7.76, 11.26, 16.99], [6.57, 6.48, 18.89], [7.77, 9.43, 18.89], [8.96, 11.39, 19.93], [5.37, 8.43, 19.93], [-1.86, 9.29, 11.04]]}, "run_times": ["search for forms and paths on the learned potential PET-MAD (191 atoms): 2,828 s on 16 vCPUs (AMD EPYC).", "r²SCAN relaxations of forms, paths and saddles in the DFT code, 64 runs (95 to 191 atoms): 137 to 2,990 s each on 8 vCPUs (AMD EPYC, AMD EPYC 9755, Intel Xeon, Intel Xeon Platinum 8259CL).", "search for forms and paths on the learned potential PET-MAD, 11 runs (95 to 191 atoms): 3 to 2,431 s each on 8 vCPUs (AMD EPYC, Intel Xeon).", "r²SCAN single point, with a search for lower electronic states, in the DFT code, 14 runs (191 atoms): 34 to 58 s each on one H100.", "PBEsol stresses of the perfect crystal, for its lattice, in the DFT code (6 atoms): 76 s on 16 vCPUs (AMD EPYC).", "PBEsol single point, with a search for lower electronic states, in the DFT code, 4 runs (191 to 192 atoms): 23 to 26 s each on one H100.", "RPBE stresses of the perfect crystal, for its lattice, in the DFT code (6 atoms): 59 s on 16 vCPUs (AMD EPYC).", "RPBE single point, with a search for lower electronic states, in the DFT code, 4 runs (191 to 192 atoms): 23 to 25 s each on one H100.", "r²SCAN single point, with a search for lower electronic states, in the DFT code (192 atoms): 27 s on one H200.", "r²SCAN single point, with a search for lower electronic states, in the DFT code, 8 runs (95 to 96 atoms): 220 to 668 s each on 8 vCPUs (AMD EPYC, Intel Xeon).", "PBEsol single point, with a search for lower electronic states, in the DFT code, 3 runs (95 to 96 atoms): 196 to 456 s each on 8 vCPUs (AMD EPYC, Intel Xeon).", "RPBE single point, with a search for lower electronic states, in the DFT code, 3 runs (95 to 96 atoms): 174 to 436 s each on 8 vCPUs (AMD EPYC, Intel Xeon)."]}